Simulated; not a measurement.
{"material": "Fm-3m Th(100) on P2₁/c Ba₂Bi₂O₅(011)", "family": "metals on semiconductors and insulators", "design": {"substrate": "Ba2Bi2O5", "film": "Th", "fit": 1}, "method": "One abrupt interface between two stoichiometric slabs in vacuum, at 0 K, with the film strained to the substrate. Indices are on the axes of each space group's standard setting. Each crystal was relaxed beforehand in r²SCAN+rVV10 in VASP. The learned potential PET-MAD ranked its faces and endings, and with D3 chose the arrangement, and but for magnetic metals and some other magnets set the film's thinning and inner displacements and each slab's far face, which DFT holds as they are. r²SCAN+rVV10 in our DFT code (PAW, 480 eV, dipole correction) relaxed up to 6 Å on each side of the interface, and the same atoms of each slab alone, for up to three pairs of endings. The values are those of the pair with the highest work of separation less the cost of its two cuts, which is the potential's less what the bare slabs gain in DFT. Band edges are those of the unstrained bulk crystals in HSE06, plus any spin–orbit shift from r²SCAN in VASP, lined up by the atoms' potentials in each slab's middle, and followed to the interface along any field there.", "check_against_measurements": {"summary": "The barriers were compared with published measurements on 249 pairs, whatever face was measured and with a pair's two barriers related by its measured gap, and were 0.45 eV off for electrons and 0.53 for holes (root mean square), with the largest misses on wide gaps. Their differences between two substrates under one metal beat predicting none, though for electrons only narrowly without the gaps of over 5 eV, but those between two metals on one substrate didn't: they were 0.44 eV off against 0.38, though 70% of those measured at 0.2 eV or more had the right sign. The works were compared with those of 62 pairs, mostly from liquid drops on ceramics or glass and then raised by 28% (the median by which the solid metals' calculated surface energies exceed their liquids' measured surface tensions), and were 0.76 J/m² too high on average, most of all on nitrides, SiC and diamond, and their differences were worse than predicting none (1.04 against 0.54 J/m²). The dipole is unchecked. Where two metals' barriers were calculated to differ by 0.65 eV or more, the measured difference was typically a third of that, so a ranking of metals is the calculation's, and may not hold in real contacts. The 25 electron barriers that were calculated at 0.6 eV or less, with 1.5 eV or more for holes, were 0.5 eV too low on average. About a fifth of the library was added after this comparison: most of its magnets, ordered alloys and semimetals, every crystal of over 24 atoms, and those with Pr, Nd or a noble gas. Eleven electron barriers with those metals, seven of them Cr's, were then 0.77 eV off, or 0.43 without Cr on BN, which was 2.2 eV too low. Three more were stopped unfinished.", "properties": {"electron barrier": {"bar": "missed, with an error in a change of substrate of 0.63 eV, against a bar of 0.40 and 1.31 for predicting no change", "least_change_taken_as_resolved": "0.65 eV"}, "hole barrier": {"bar": "missed, with an error in a change of substrate of 0.80 eV, against a bar of 0.40 and 1.71 for predicting no change", "least_change_taken_as_resolved": "0.8 eV"}}, "failed": {"a barrier's change between two metals on one substrate": "an error of 0.44 eV, against a bar of 0.40 and 0.38 for predicting no change", "work of separation": "an error in a change of 1.04 J/m², against a bar of 0.45 and 0.54 for predicting no change"}}, "known_limit": "Against measurements of liquid metals on crystals with a gap, this method's works of separation did worse than predicting no change. They are those of ideal, clean faces, and can be many times the measured ones, above all on diamond, SiC and nitrides.", "warnings": ["Nothing tests how far the two crystals would react in time, or whether this interface could be grown. Other faces, endings or oxygen contents can give very different values."], "caution": "Some of these results are doubtful; see the notes after them.", "substrate": {"formula": "Ba2Bi2O5", "space_group": "P2_1/c", "lattice_lengths_A": [7.339, 7.543, 6.07], "face": "(011)", "cells_in_the_ending": 1, "outer_planes_before_relaxing": "BiO, BaO at 0.5 Å, O₂ at 0.9 Å, BaBi at 1.2 Å", "on_the_relaxed_bare_face": "each element's outermost atom lies at a depth of 0.0 Å for Bi, 0.4 Å for O and 0.5 Å for Ba", "hse06_gap_eV": 2.73, "r2scan_rvv10_gap_without_spin_orbit_coupling_eV": 2.18, "spin_orbit_coupling_included": true, "bare_ionisation_energy_eV": 4.58, "bare_electron_affinity_eV": 1.85}, "film": {"formula": "Th", "space_group": "Fm-3m", "lattice_lengths_A": [5.022, 5.022, 5.022], "face": "(100)", "cells_in_the_ending": 1, "outer_planes_before_relaxing": "Th, Th at 2.5 Å", "note": "The lattice lengths are the unstrained crystal's, and the bare levels the strained film's.", "bare_work_function_eV": 3.48}, "fit": "11 cells of Th(100) on 2 of Ba₂Bi₂O₅(011), with [01-2] along [1-11], in 141.2 Å² and 199 atoms; the film is strained by +2.0% and −0.2% in the plane and −0.7% along its normal", "values": {"electron_barrier_eV": 0.24, "hole_barrier_eV": 2.49, "work_of_separation_J_per_m2": 2.44, "shortest_distance_across_A": 2.05, "interface_dipole_eV": 1.39}, "standard_errors": {}, "definitions": {"electron_barrier_eV": "The substrate's conduction edge less the Fermi level.", "hole_barrier_eV": "The Fermi level less the substrate's valence edge.", "work_of_separation_J_per_m2": "The energy to part the interface into two relaxed slabs, with the film still strained.", "shortest_distance_across_A": "The shortest distance between an atom of the substrate and one of the film.", "interface_dipole_eV": "How far joining raises the film's levels against the substrate's, from where a common vacuum level puts them."}, "search": ["the learned potential PET-MAD, with D3's dispersion, relaxed 32 placings, and has a work of separation of 2.47 J/m² for this one", "Ba₂Bi₂O₅ ends, before relaxing and in one cell of its face, in BiO, BaO at 0.5 Å, O₂ at 0.9 Å, BaBi at 1.2 Å"], "other_endings": [], "bonding": "shortest distance across 2.05 Å (Th–O, the film's atom first); contacts within 1.17 times their covalent radii and 0.7 Å of both atoms' shortest: Th–O 9.2 per nm² at 2.05–2.44 Å, Th–Bi 3.5 per nm² at 3.19–3.43 Å", "structure": {"cell_A": [[-6.222, 9.617, 0.0], [-8.457, -9.617, 0.0], [0.0, 0.0, 43.2]], "symbols": "Bi O O Ba O O Bi Ba O O Ba Bi O O Ba O O Bi Bi O O Ba O O Bi Ba O O Ba Bi O O Ba O O Bi Bi O O Ba O O Bi Ba O O Ba Bi O O Ba O O Bi Bi O O Ba O O Bi Ba O O Ba Bi O O Ba O O Bi Bi O O Ba O O Bi Ba O O Ba Bi O O Ba O O Bi Bi O O Ba O O Bi Ba O O Ba Bi O O Ba O O Bi Bi O O Ba O O Bi Ba O O Ba Bi O O Ba O O Bi Bi O O Ba O O Bi Ba O O Ba Bi O O Ba O O Bi Th Th Th Th Th Th Th Th Th Th Th Th Th Th Th Th Th Th Th Th Th Th Th Th Th Th Th Th Th Th Th Th Th Th Th Th Th Th Th Th Th Th Th Th Th Th Th Th Th Th Th Th Th Th Th", "substrate_atoms": 144, "positions_from_the_learned_potential_A": [[-10.72, -1.74, 6.74], [-4.24, 3.05, 7.14], [-11.94, -0.12, 7.13], [-5.89, 7.41, 7.3], [-6.6, 5.0, 7.6], [-11.94, -2.89, 7.89], [-2.89, 1.68, 7.69], [-6.46, 2.09, 7.79], [-9.36, -1.39, 8.28], [-10.02, -6.41, 8.65], [-4.1, 4.61, 9.21], [-8.91, -4.63, 9.26], [-14.21, 0.1, 9.41], [-3.86, 1.54, 9.57], [-11.88, -1.05, 9.98], [-5.99, 6.82, 9.9], [-6.42, 3.79, 10.25], [-8.17, -1.11, 10.44], [-2.36, 1.92, 11.34], [-11.57, -2.99, 11.65], [-3.46, 3.64, 11.81], [-6.02, 1.84, 11.81], [-14.02, -0.89, 12.16], [-3.68, 0.75, 12.44], [-10.26, -4.34, 12.5], [-5.46, 5.73, 12.53], [-9.57, -7.4, 13.23], [-9.02, -2.59, 13.23], [-11.45, -1.3, 13.92], [-7.77, -0.84, 13.95], [-5.89, 3.68, 14.01], [-11.35, -4.3, 14.29], [-3.56, 2.59, 14.64], [-6.12, 0.78, 14.64], [-5.33, 7.45, 14.83], [-8.33, -7.1, 15.1], [-9.7, -4.0, 16.04], [-3.12, 0.68, 16.3], [-10.8, -2.27, 16.49], [-4.9, 5.54, 16.49], [-5.56, 2.82, 16.84], [-11.02, -5.17, 17.12], [-9.14, -0.64, 17.18], [-12.8, -0.18, 17.21], [-8.46, -3.7, 17.91], [-9.02, -8.51, 17.91], [-3.0, 2.4, 18.6], [-6.66, 2.86, 18.63], [-13.23, -2.23, 18.69], [-10.24, -0.6, 18.97], [-10.73, -3.35, 19.25], [-4.96, 4.55, 19.45], [-5.32, 1.55, 19.52], [-6.18, 6.24, 19.67], [-8.63, -0.26, 20.61], [-10.14, -5.13, 21.32], [-1.97, 1.54, 21.24], [-12.32, -0.45, 21.22], [-12.37, -3.16, 22.51], [-9.89, -1.35, 21.87], [-9.01, -6.68, 22.08], [-4.29, 3.79, 21.97], [-7.58, 0.64, 22.32], [-7.45, -5.12, 23.78], [-9.86, -3.41, 23.32], [-5.67, 6.86, 23.54], [-4.67, 1.54, 23.0], [-10.14, -6.64, 23.89], [-2.64, 0.42, 23.81], [-10.24, -1.45, 25.75], [-10.95, -4.54, 25.72], [-5.74, 2.34, 24.95], [-3.38, -1.74, 6.74], [-11.58, 3.05, 7.14], [-4.6, -0.12, 7.13], [-7.0, -2.21, 7.3], [-7.72, -4.61, 7.6], [-4.6, -2.89, 7.89], [-10.23, 1.68, 7.69], [-7.57, -7.53, 7.79], [-2.02, -1.39, 8.28], [-8.91, 3.21, 8.65], [-5.22, -5.01, 9.21], [-7.79, 4.98, 9.26], [-6.87, 0.1, 9.41], [-11.2, 1.54, 9.57], [-4.54, -1.05, 9.98], [-7.11, -2.79, 9.9], [-7.54, -5.83, 10.25], [-7.05, 8.51, 10.44], [-9.7, 1.92, 11.34], [-4.23, -2.99, 11.65], [-10.8, 3.64, 11.81], [-7.14, -7.78, 11.81], [-6.68, -0.89, 12.16], [-11.02, 0.75, 12.44], [-9.14, 5.27, 12.5], [-6.58, -3.88, 12.53], [-8.46, 2.21, 13.23], [-7.9, 7.02, 13.23], [-4.11, -1.3, 13.92], [-6.66, 8.77, 13.95], [-7.01, -5.94, 14.01], [-4.02, -4.3, 14.29], [-10.9, 2.59, 14.64], [-13.46, 0.78, 14.64], [-6.45, -2.17, 14.83], [-7.21, 2.52, 15.1], [-8.58, 5.61, 16.04], [-10.46, 0.68, 16.3], [-3.46, -2.27, 16.49], [-6.02, -4.08, 16.49], [-6.68, -6.8, 16.84], [-9.9, 4.45, 17.12], [-1.8, -0.64, 17.18], [-5.46, -0.18, 17.21], [-7.34, 5.92, 17.91], [-7.9, 1.11, 17.91], [-10.34, 2.4, 18.6], [-7.77, -6.76, 18.63], [-5.89, -2.23, 18.69], [-2.9, -0.6, 18.97], [-3.62, -3.35, 19.26], [-6.1, -5.19, 19.33], [-12.7, 1.55, 19.63], [-7.0, -3.4, 19.98], [-1.34, -0.44, 20.62], [-9.32, 4.33, 21.03], [-9.63, 1.6, 21.02], [-5.29, -0.3, 21.34], [-5.37, -3.26, 21.38], [-2.84, -1.26, 21.77], [-7.98, 2.92, 21.92], [-11.66, 3.4, 21.77], [-6.2, 8.56, 22.41], [-6.79, 5.42, 22.58], [-3.23, -3.49, 22.9], [-6.22, -1.63, 24.81], [-12.03, 1.22, 23.11], [-9.12, 3.17, 23.83], [-9.66, 0.46, 23.82], [-1.96, -1.69, 25.44], [-3.97, -4.4, 25.59], [-13.2, 1.26, 25.1], [-5.04, 5.1, 36.46], [-7.22, 6.4, 34.18], [-5.04, 5.09, 31.88], [-7.43, 6.35, 29.29], [-4.57, 4.91, 26.68], [-8.47, 4.22, 36.46], [-4.44, -4.09, 34.18], [-8.48, 4.21, 31.88], [-4.44, -4.36, 29.47], [-8.67, 3.63, 25.95], [-3.18, -1.9, 36.46], [-5.36, -0.59, 34.18], [-3.18, -1.91, 31.88], [-5.14, -0.58, 29.73], [-3.63, -2.33, 26.68], [-4.11, 1.6, 36.46], [-6.29, 2.9, 34.18], [-4.11, 1.59, 31.88], [-6.36, 3.09, 29.31], [-4.0, 1.36, 27.44], [-10.98, -0.15, 36.46], [-13.17, 1.16, 34.18], [-10.99, -0.16, 31.88], [-13.15, 1.19, 29.29], [-11.07, -0.02, 27.16], [-5.69, -6.27, 36.46], [-7.87, -4.96, 34.18], [-5.69, -6.28, 31.88], [-7.93, -5.28, 29.25], [-6.34, -5.05, 25.49], [-6.62, -2.77, 36.46], [-8.8, -1.47, 34.18], [-6.62, -2.78, 31.88], [-9.05, -1.37, 29.71], [-6.68, -2.67, 27.92], [-7.55, 0.72, 36.46], [-9.73, 2.03, 34.18], [-7.55, 0.72, 31.88], [-9.63, 2.15, 29.43], [-7.37, 0.45, 27.25], [-5.96, 8.59, 36.46], [-1.93, 0.28, 34.18], [-5.97, 8.58, 31.88], [-1.71, 0.34, 29.44], [-6.38, 8.46, 26.68], [-9.13, -7.14, 36.46], [-2.86, 3.78, 34.18], [-9.13, -7.15, 31.88], [-2.82, 3.81, 29.51], [-9.68, -6.54, 26.08], [-10.06, -3.65, 36.46], [-12.24, -2.34, 34.18], [-10.06, -3.66, 31.88], [-12.52, -2.41, 29.36], [-9.8, -3.19, 27.15]], "relaxed_positions_A": [[-10.72, -1.74, 6.74], [-4.24, 3.05, 7.14], [-11.94, -0.12, 7.13], [-5.89, 7.41, 7.3], [-6.6, 5.0, 7.6], [-11.94, -2.89, 7.89], [-2.89, 1.68, 7.69], [-6.46, 2.09, 7.79], [-9.36, -1.39, 8.28], [-10.02, -6.41, 8.65], [-4.1, 4.61, 9.21], [-8.91, -4.63, 9.26], [-14.21, 0.1, 9.41], [-3.86, 1.54, 9.57], [-11.88, -1.05, 9.98], [-5.99, 6.82, 9.9], [-6.42, 3.79, 10.25], [-8.17, -1.11, 10.44], [-2.36, 1.92, 11.34], [-11.57, -2.99, 11.65], [-3.46, 3.64, 11.81], [-6.02, 1.84, 11.81], [-14.02, -0.89, 12.16], [-3.68, 0.75, 12.44], [-10.26, -4.34, 12.5], [-5.46, 5.73, 12.53], [-9.57, -7.4, 13.23], [-9.02, -2.59, 13.23], [-11.45, -1.3, 13.92], [-7.77, -0.84, 13.95], [-5.89, 3.68, 14.01], [-11.35, -4.3, 14.29], [-3.56, 2.59, 14.64], [-6.12, 0.78, 14.64], [-5.33, 7.45, 14.83], [-8.33, -7.1, 15.1], [-9.7, -4.0, 16.04], [-3.12, 0.68, 16.3], [-10.8, -2.27, 16.49], [-4.9, 5.54, 16.49], [-5.56, 2.82, 16.84], [-11.02, -5.17, 17.12], [-9.14, -0.64, 17.18], [-12.8, -0.18, 17.21], [-8.46, -3.7, 17.91], [-9.02, -8.51, 17.91], [-3.0, 2.4, 18.6], [-6.66, 2.86, 18.63], [-13.23, -2.23, 18.69], [-10.24, -0.6, 18.97], [-10.7, -3.32, 19.32], [-4.95, 4.53, 19.42], [-5.32, 1.53, 19.46], [-6.16, 6.22, 19.7], [-8.53, -0.24, 20.6], [-10.09, -5.12, 21.35], [-1.91, 1.53, 21.25], [-12.29, -0.45, 21.2], [-12.38, -3.1, 22.4], [-9.81, -1.38, 21.79], [-8.95, -6.64, 22.14], [-4.23, 3.8, 21.99], [-7.52, 0.65, 22.3], [-7.43, -5.11, 23.55], [-9.9, -3.34, 23.35], [-5.64, 6.92, 23.52], [-4.6, 1.56, 23.0], [-10.15, -6.64, 23.89], [-2.55, 0.33, 23.81], [-10.34, -1.51, 25.7], [-11.37, -4.54, 25.76], [-5.7, 2.31, 24.87], [-3.38, -1.74, 6.74], [-11.58, 3.05, 7.14], [-4.6, -0.12, 7.13], [-7.0, -2.21, 7.3], [-7.72, -4.61, 7.6], [-4.6, -2.89, 7.89], [-10.23, 1.68, 7.69], [-7.57, -7.53, 7.79], [-2.02, -1.39, 8.28], [-8.91, 3.21, 8.65], [-5.22, -5.01, 9.21], [-7.79, 4.98, 9.26], [-6.87, 0.1, 9.41], [-11.2, 1.54, 9.57], [-4.54, -1.05, 9.98], [-7.11, -2.79, 9.9], [-7.54, -5.83, 10.25], [-7.05, 8.51, 10.44], [-9.7, 1.92, 11.34], [-4.23, -2.99, 11.65], [-10.8, 3.64, 11.81], [-7.14, -7.78, 11.81], [-6.68, -0.89, 12.16], [-11.02, 0.75, 12.44], [-9.14, 5.27, 12.5], [-6.58, -3.88, 12.53], [-8.46, 2.21, 13.23], [-7.9, 7.02, 13.23], [-4.11, -1.3, 13.92], [-6.66, 8.77, 13.95], [-7.01, -5.94, 14.01], [-4.02, -4.3, 14.29], [-10.9, 2.59, 14.64], [-13.46, 0.78, 14.64], [-6.45, -2.17, 14.83], [-7.21, 2.52, 15.1], [-8.58, 5.61, 16.04], [-10.46, 0.68, 16.3], [-3.46, -2.27, 16.49], [-6.02, -4.08, 16.49], [-6.68, -6.8, 16.84], [-9.9, 4.45, 17.12], [-1.8, -0.64, 17.18], [-5.46, -0.18, 17.21], [-7.34, 5.92, 17.91], [-7.9, 1.11, 17.91], [-10.34, 2.4, 18.6], [-7.77, -6.76, 18.63], [-5.89, -2.23, 18.69], [-2.9, -0.6, 18.97], [-3.59, -3.34, 19.3], [-6.08, -5.19, 19.3], [-12.7, 1.53, 19.54], [-6.95, -3.41, 20.02], [-1.28, -0.42, 20.64], [-9.22, 4.35, 21.0], [-9.45, 1.65, 20.91], [-5.21, -0.3, 21.33], [-5.3, -3.21, 21.36], [-2.79, -1.29, 21.73], [-7.9, 2.94, 21.92], [-11.59, 3.34, 21.77], [-6.24, 8.68, 22.49], [-6.74, 5.52, 22.49], [-3.17, -3.5, 22.91], [-6.17, -1.56, 24.78], [-11.77, 1.2, 22.85], [-9.06, 3.22, 23.77], [-9.69, 0.48, 23.77], [-1.9, -1.73, 25.53], [-4.0, -4.44, 25.55], [-13.55, 1.7, 26.2], [-5.16, 5.04, 36.67], [-7.34, 6.34, 34.38], [-5.16, 5.03, 32.08], [-7.51, 6.22, 29.47], [-4.89, 4.89, 26.92], [-8.59, 4.16, 36.67], [-4.56, -4.15, 34.38], [-8.6, 4.15, 32.08], [-4.58, -4.35, 29.65], [-8.7, 3.64, 25.91], [-3.3, -1.96, 36.67], [-5.49, -0.65, 34.38], [-3.3, -1.97, 32.08], [-5.38, -0.72, 29.8], [-3.61, -2.36, 26.77], [-4.23, 1.54, 36.67], [-6.41, 2.84, 34.38], [-4.23, 1.53, 32.08], [-6.52, 2.9, 29.58], [-4.24, 1.4, 27.56], [-11.1, -0.21, 36.67], [-13.29, 1.1, 34.38], [-11.11, -0.22, 32.08], [-13.28, 1.13, 29.57], [-11.07, -0.05, 27.12], [-5.81, -6.33, 36.67], [-7.99, -5.02, 34.38], [-5.81, -6.34, 32.08], [-8.0, -5.29, 29.4], [-6.38, -4.91, 25.31], [-6.74, -2.83, 36.67], [-8.92, -1.53, 34.38], [-6.74, -2.84, 32.08], [-9.01, -1.41, 29.8], [-6.79, -2.73, 27.8], [-7.67, 0.66, 36.67], [-9.85, 1.97, 34.38], [-7.67, 0.66, 32.08], [-9.84, 2.1, 29.57], [-7.4, 0.47, 27.19], [-6.08, 8.53, 36.67], [-2.05, 0.22, 34.38], [-6.09, 8.52, 32.08], [-1.97, 0.25, 29.58], [-6.4, 8.38, 26.86], [-9.25, -7.2, 36.67], [-2.98, 3.72, 34.38], [-9.25, -7.21, 32.08], [-2.96, 3.79, 29.66], [-10.2, -6.53, 26.09], [-10.18, -3.71, 36.67], [-12.36, -2.4, 34.38], [-10.18, -3.72, 32.08], [-12.49, -2.38, 29.51], [-9.99, -3.28, 27.15]], "largest_force_eV_per_A": 0.21}, "notes_on_the_results": {"warnings": ["The joined cell has rearranged, moving an atom of O in Ba₂Bi₂O₅ by 3.5 Å and an atom of Th in Th by 2.4 Å, and another search could end elsewhere.", "The crystals have begun to react or mix, and the values include that. These atoms have lost at least half of their shortest bonds to their own crystal, and are bonded to the other: 5 O of Ba₂Bi₂O₅ (from Bi to Th) and 3 Bi of Ba₂Bi₂O₅ (from O to Th).", "Relaxation hadn't settled in the joined cell (0.21 eV/Å)."]}, "run_times": ["structure search with the learned potential PET-MAD and D3 (199 atoms): 529 s on 16 vCPUs (AMD EPYC).", "r²SCAN+rVV10 potentials and edges of a bulk crystal in our DFT code (18 atoms): 12 s on 16 vCPUs (Intel Xeon).", "HSE06 band edges of a bulk crystal in our DFT code (18 atoms): 12 s on 60 vCPUs (AMD EPYC).", "r²SCAN+rVV10 relaxation of a slab in our DFT code (199 atoms): 5,315 s on 16 vCPUs (AMD EPYC).", "r²SCAN+rVV10 relaxation of a slab in our DFT code, 3 runs (55 to 199 atoms): 545 to 5,514 s each on 16 vCPUs (AMD EPYC).", "r²SCAN+rVV10 single point of a slab in our DFT code (199 atoms): 3,674 s on 60 vCPUs (Intel Xeon).", "r²SCAN+rVV10 relaxation of a slab in our DFT code (144 atoms): 174 s on 16 vCPUs (AMD EPYC).", "r²SCAN+rVV10 single point of a slab in our DFT code (144 atoms): 175 s on 60 vCPUs (Intel Xeon).", "r²SCAN+rVV10 single point of a slab in our DFT code (55 atoms): 477 s on 16 vCPUs (AMD EPYC)."]}